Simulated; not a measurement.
{"material": "Fd-3m ScNi₂(100) on P2₁/c ZrO₂(11-1)", "family": "metals on semiconductors and insulators", "design": {"substrate": "ZrO2", "film": "ScNi2", "fit": 1}, "method": "One abrupt interface between two stoichiometric slabs in vacuum, at 0 K, with the film strained to the substrate. Indices are on the axes of each space group's standard setting. Each crystal was relaxed beforehand in r²SCAN+rVV10 in VASP. The learned potential PET-MAD ranked its faces and endings, and with D3 chose the arrangement, and but for magnetic metals and some other magnets set the film's thinning and inner displacements and each slab's far face, which DFT holds as they are. r²SCAN+rVV10 in our DFT code (PAW, 480 eV, dipole correction) relaxed up to 6 Å on each side of the interface, and the same atoms of each slab alone, for up to three pairs of endings. The values are those of the pair with the highest work of separation less the cost of its two cuts, which is the potential's less what the bare slabs gain in DFT. Band edges are those of the unstrained bulk crystals in HSE06, plus any spin–orbit shift from r²SCAN in VASP, lined up by the atoms' potentials in each slab's middle, and followed to the interface along any field there.", "check_against_measurements": {"summary": "The barriers were compared with published measurements on 249 pairs, whatever face was measured and with a pair's two barriers related by its measured gap, and were 0.45 eV off for electrons and 0.53 for holes (root mean square), with the largest misses on wide gaps. Their differences between two substrates under one metal beat predicting none, though for electrons only narrowly without the gaps of over 5 eV, but those between two metals on one substrate didn't: they were 0.44 eV off against 0.38, though 70% of those measured at 0.2 eV or more had the right sign. The works were compared with those of 62 pairs, mostly from liquid drops on ceramics or glass and then raised by 28% (the median by which the solid metals' calculated surface energies exceed their liquids' measured surface tensions), and were 0.76 J/m² too high on average, most of all on nitrides, SiC and diamond, and their differences were worse than predicting none (1.04 against 0.54 J/m²). The dipole is unchecked. Where two metals' barriers were calculated to differ by 0.65 eV or more, the measured difference was typically a third of that, so a ranking of metals is the calculation's, and may not hold in real contacts. The 25 electron barriers that were calculated at 0.6 eV or less, with 1.5 eV or more for holes, were 0.5 eV too low on average. About a fifth of the library was added after this comparison: most of its magnets, ordered alloys and semimetals, every crystal of over 24 atoms, and those with Pr, Nd or a noble gas. Eleven electron barriers with those metals, seven of them Cr's, were then 0.77 eV off, or 0.43 without Cr on BN, which was 2.2 eV too low. Three more were stopped unfinished.", "properties": {"electron barrier": {"bar": "missed, with an error in a change of substrate of 0.63 eV, against a bar of 0.40 and 1.31 for predicting no change", "least_change_taken_as_resolved": "0.65 eV"}, "hole barrier": {"bar": "missed, with an error in a change of substrate of 0.80 eV, against a bar of 0.40 and 1.71 for predicting no change", "least_change_taken_as_resolved": "0.8 eV"}}, "failed": {"a barrier's change between two metals on one substrate": "an error of 0.44 eV, against a bar of 0.40 and 0.38 for predicting no change", "work of separation": "an error in a change of 1.04 J/m², against a bar of 0.45 and 0.54 for predicting no change"}}, "known_limit": "Against measurements of liquid metals on crystals with a gap, this method's works of separation did worse than predicting no change. They are those of ideal, clean faces, and can be many times the measured ones, above all on diamond, SiC and nitrides.", "warnings": ["Nothing tests how far the two crystals would react in time, or whether this interface could be grown. Other faces, endings or oxygen contents can give very different values."], "caution": "Some of these results are doubtful; see the notes after them.", "substrate": {"formula": "ZrO2", "space_group": "P2_1/c", "lattice_lengths_A": [5.141, 5.22, 5.318], "face": "(11-1)", "cells_in_the_ending": 1, "outer_planes_before_relaxing": "O, O₂ at 0.5 Å, Zr₂O at 1.0 Å, Zr₂O at 1.4 Å", "on_the_relaxed_bare_face": "each element's outermost atom lies at a depth of 0.0 Å for O and 0.9 Å for Zr", "hse06_gap_eV": 5.2, "r2scan_rvv10_gap_without_spin_orbit_coupling_eV": 4.13, "spin_orbit_coupling_included": true, "bare_ionisation_energy_eV": 7.84, "bare_electron_affinity_eV": 2.64}, "film": {"formula": "ScNi2", "space_group": "Fd-3m", "lattice_lengths_A": [6.838, 6.838, 6.838], "face": "(100)", "cells_in_the_ending": 1, "outer_planes_before_relaxing": "Ni₂, Sc at 0.9 Å, Ni₂ at 1.7 Å, Sc at 2.6 Å", "on_the_relaxed_bare_face": "each element's outermost atom lies at a depth of 0.0 Å for Ni and 0.5 Å for Sc", "note": "The lattice lengths are the unstrained crystal's, and the bare levels the strained film's.", "bare_work_function_eV": 4.38}, "fit": "4 cells of ScNi₂(100) on 2 of ZrO₂(11-1), with [001] along [101], in 89.0 Å² and 228 atoms; the film is strained by −0.6% and −4.3% in the plane and +2.7% along its normal", "values": {"electron_barrier_eV": 1.16, "hole_barrier_eV": 4.04, "work_of_separation_J_per_m2": 1.78, "shortest_distance_across_A": 1.86, "interface_dipole_eV": 0.58}, "standard_errors": {}, "definitions": {"electron_barrier_eV": "The substrate's conduction edge less the Fermi level.", "hole_barrier_eV": "The Fermi level less the substrate's valence edge.", "work_of_separation_J_per_m2": "The energy to part the interface into two relaxed slabs, with the film still strained.", "shortest_distance_across_A": "The shortest distance between an atom of the substrate and one of the film.", "interface_dipole_eV": "How far joining raises the film's levels against the substrate's, from where a common vacuum level puts them."}, "search": ["the learned potential PET-MAD, with D3's dispersion, relaxed 32 placings of 3 pairs of endings, and has a work of separation of 1.95 J/m² for this one", "ZrO₂ ends, before relaxing and in one cell of its face, in O, O₂ at 0.5 Å, Zr₂O at 1.0 Å, Zr₂O at 1.4 Å", "ScNi₂ ends, before relaxing and in one cell of its face, in Ni₂, Sc at 0.9 Å, Ni₂ at 1.7 Å, Sc at 2.6 Å"], "other_endings": ["in the same DFT with ScNi₂ ending in Sc, Ni₂ at 0.9 Å, Sc at 1.7 Å, Ni₂ at 2.6 Å, which ranks 0.20 J/m² behind: electron barrier 0.96 eV, hole barrier 4.25 eV, dipole −0.32 eV and work of separation 1.61 J/m², with a bare work function of 3.27 eV for ScNi₂ and Ni–O nearest across (its joined cell's furthest atom, of Ni, moved 0.76 Å)", "in the same DFT with ScNi₂ ending in Ni, Sc at 0.9 Å, Ni₂ at 1.7 Å, Sc at 2.6 Å (the cut goes through a plane of Ni₂, and leaves it partly filled, with Ni), which ranks 0.22 J/m² behind: electron barrier 0.94 eV, hole barrier 4.26 eV, dipole +0.26 eV and work of separation 1.85 J/m², with a bare work function of 3.84 eV for ScNi₂ and Ni–O nearest across (its joined cell's furthest atom, of Sc, moved 1.41 Å; less sure, for a rearranged joined cell)"], "bonding": "shortest distance across 1.86 Å (Ni–O, the film's atom first); contacts within 1.17 times their covalent radii and 0.7 Å of both atoms' shortest: Ni–O 3.4 per nm² at 1.86–2.05 Å, Sc–O 6.7 per nm² at 2.12–2.26 Å, Ni–Zr 4.5 per nm² at 2.58–2.90 Å", "structure": {"cell_A": [[6.774, 0.0, 0.0], [-0.273, 13.133, 0.0], [0.0, 0.0, 44.8]], "symbols": "O O O Zr O Zr Zr O Zr O O O O O O Zr O Zr Zr O Zr O O O O O O Zr O Zr Zr O Zr O O O O O O Zr O Zr Zr O Zr O O O O O O Zr O Zr Zr O Zr O O O O O O Zr O Zr Zr O Zr O O O O O O Zr O Zr Zr O Zr O O O O O O Zr O Zr Zr O Zr O O O O O O Zr O Zr Zr O Zr O O O O O O Zr O Zr Zr O Zr O O O O O O Zr O Zr Zr O Zr O O O O O O Zr O Zr Zr O Zr O O O Sc Ni Ni Sc Ni Ni Sc Ni Ni Sc Ni Ni Sc Ni Ni Sc Ni Ni Sc Ni Ni Sc Ni Ni Sc Ni Ni Sc Ni Ni Sc Ni Ni Sc Ni Ni Sc Ni Ni Sc Ni Ni Sc Ni Ni Sc Ni Ni Sc Ni Ni Sc Ni Ni Sc Ni Ni Sc Ni Ni Sc Ni Ni Sc Ni Ni Sc Ni Ni Sc Ni Ni Sc Ni Ni Sc Ni Ni Sc Ni Ni Sc Ni Ni", "substrate_atoms": 144, "positions_from_the_learned_potential_A": [[4.4, 2.14, 7.03], [1.41, 1.27, 7.47], [6.15, 4.51, 7.56], [6.16, 2.23, 7.92], [6.01, 0.11, 7.95], [4.51, 5.89, 8.19], [1.16, 5.18, 8.47], [3.12, 4.3, 8.17], [3.01, 2.24, 8.46], [3.23, 0.07, 8.99], [1.01, 3.2, 9.17], [4.98, 2.36, 9.52], [4.26, 6.18, 10.16], [1.47, 5.46, 10.55], [2.77, 2.03, 10.75], [6.24, 6.39, 11.09], [6.05, 4.34, 11.24], [1.25, 3.4, 11.33], [4.73, 2.78, 11.52], [6.7, 1.85, 11.64], [2.96, 6.4, 11.79], [3.22, 4.19, 12.11], [4.5, 0.75, 12.29], [4.93, 6.53, 12.67], [1.03, 3.82, 13.35], [4.98, 3.03, 13.73], [2.74, 6.17, 13.92], [2.99, 3.96, 14.25], [2.79, 1.92, 14.41], [4.75, 1.02, 14.52], [1.48, 0.35, 14.67], [-0.09, 6.01, 14.78], [6.49, 3.98, 14.94], [-0.03, 1.76, 15.27], [4.5, 4.9, 15.46], [1.68, 4.11, 15.84], [4.55, 1.4, 16.52], [1.73, 0.62, 16.9], [6.26, 3.75, 17.09], [6.51, 1.54, 17.42], [2.79, 6.07, 17.57], [4.75, 5.17, 17.68], [1.48, 4.5, 17.84], [3.44, 3.6, 17.95], [3.24, 1.56, 18.1], [-0.03, 5.91, 18.44], [1.25, 2.48, 18.63], [5.2, 1.7, 19.0], [4.55, 5.55, 19.69], [1.71, 4.77, 20.07], [3.01, 1.33, 20.27], [6.51, 5.7, 20.56], [6.3, 3.67, 20.79], [1.49, 2.75, 20.79], [4.98, 2.08, 20.97], [0.16, 1.18, 21.09], [3.21, 5.73, 21.25], [3.46, 3.52, 21.57], [4.75, 0.05, 21.86], [5.18, 5.95, 22.18], [1.31, 3.03, 22.83], [5.12, 2.3, 23.15], [2.98, 5.47, 23.4], [3.19, 3.29, 23.68], [3.1, 1.27, 24.33], [5.07, 0.31, 23.98], [5.0, 6.18, 24.15], [0.18, 5.28, 24.25], [6.65, 3.22, 24.32], [0.16, 1.09, 24.59], [4.75, 4.21, 24.76], [1.85, 3.39, 25.44], [0.88, 8.71, 7.03], [4.66, 7.84, 7.47], [2.62, 11.07, 7.56], [2.64, 8.8, 7.92], [2.48, 6.68, 7.95], [0.99, 12.46, 8.19], [4.41, 11.75, 8.47], [6.37, 10.86, 8.17], [6.26, 8.8, 8.46], [6.48, 6.64, 8.99], [4.26, 9.76, 9.17], [1.45, 8.93, 9.52], [0.74, 12.74, 10.16], [4.72, 12.02, 10.55], [6.02, 8.6, 10.75], [2.72, 12.96, 11.09], [2.53, 10.91, 11.24], [4.5, 9.97, 11.33], [1.21, 9.34, 11.52], [3.17, 8.42, 11.64], [6.21, 12.96, 11.79], [6.47, 10.76, 12.11], [0.97, 7.32, 12.29], [1.4, 13.1, 12.67], [4.28, 10.39, 13.35], [1.46, 9.6, 13.73], [5.99, 12.74, 13.92], [6.24, 10.52, 14.25], [6.04, 8.49, 14.41], [1.23, 7.58, 14.52], [4.73, 6.92, 14.67], [3.16, 12.58, 14.78], [2.96, 10.54, 14.94], [3.22, 8.33, 15.27], [0.97, 11.47, 15.46], [4.93, 10.68, 15.84], [1.03, 7.97, 16.52], [4.98, 7.18, 16.9], [2.74, 10.32, 17.09], [2.99, 8.1, 17.42], [6.04, 12.64, 17.57], [1.23, 11.73, 17.68], [4.73, 11.07, 17.84], [-0.09, 10.16, 17.95], [6.49, 8.13, 18.1], [3.22, 12.48, 18.44], [4.5, 9.05, 18.63], [1.68, 8.26, 19.0], [1.03, 12.12, 19.69], [4.99, 11.34, 20.1], [6.25, 7.89, 20.26], [2.99, 12.25, 20.58], [2.8, 10.22, 20.79], [4.76, 9.32, 20.81], [1.5, 8.6, 20.99], [3.44, 7.75, 21.08], [-0.25, 12.29, 21.28], [0.0, 10.04, 21.56], [1.23, 6.62, 21.8], [1.71, 12.46, 22.21], [4.6, 9.64, 22.89], [1.77, 8.8, 23.25], [6.26, 11.97, 23.42], [-0.16, 9.77, 23.65], [6.36, 7.77, 24.22], [1.55, 6.83, 24.17], [1.42, 12.75, 24.28], [3.49, 11.91, 24.51], [3.3, 9.81, 24.45], [3.55, 7.66, 24.85], [1.31, 10.67, 24.83], [5.57, 10.05, 25.4], [0.26, 7.55, 37.77], [1.18, 3.51, 36.94], [6.25, 5.05, 36.93], [1.99, 5.92, 36.01], [1.07, 8.38, 35.26], [6.21, 6.73, 35.25], [0.32, 4.28, 34.3], [1.12, 6.75, 33.48], [2.85, 5.09, 33.48], [5.37, 5.92, 32.6], [1.15, 5.11, 31.74], [2.81, 6.75, 31.74], [0.26, 7.55, 30.79], [1.19, 3.49, 30.02], [6.25, 5.1, 29.96], [2.04, 5.93, 29.06], [1.03, 8.42, 28.22], [6.14, 6.77, 28.22], [0.59, 4.04, 27.2], [1.17, 6.6, 26.74], [2.88, 4.95, 26.6], [0.39, 0.99, 37.77], [1.04, 10.07, 36.94], [6.11, 11.61, 36.93], [1.85, 12.48, 36.01], [1.21, 1.82, 35.26], [6.34, 0.16, 35.25], [0.19, 10.84, 34.3], [1.26, 0.18, 33.48], [2.71, 11.66, 33.48], [5.23, 12.48, 32.6], [1.04, 11.65, 31.76], [2.94, 0.17, 31.79], [0.39, 0.99, 30.83], [1.05, 10.03, 30.0], [6.12, 11.66, 30.09], [1.97, 12.52, 28.99], [1.16, 1.8, 28.38], [6.31, 0.12, 28.39], [0.44, 10.7, 26.77], [1.0, 13.13, 26.84], [3.09, 11.9, 26.52], [3.58, 10.83, 37.77], [4.5, 6.79, 36.94], [2.79, 8.33, 36.93], [5.31, 9.2, 36.01], [4.39, 11.67, 35.26], [2.75, 10.01, 35.25], [3.64, 7.56, 34.3], [4.44, 10.03, 33.48], [6.17, 8.38, 33.48], [1.91, 9.2, 32.6], [4.47, 8.4, 31.73], [6.15, 10.0, 31.76], [3.57, 10.81, 30.81], [4.51, 6.75, 30.02], [2.77, 8.38, 29.95], [5.35, 9.17, 29.02], [4.42, 11.64, 28.46], [2.7, 10.06, 28.24], [3.55, 7.56, 26.98], [4.48, 9.98, 26.83], [6.32, 8.21, 26.28], [3.71, 4.27, 37.77], [4.64, 0.22, 36.94], [2.93, 1.76, 36.93], [5.44, 2.63, 36.01], [4.53, 5.1, 35.26], [2.89, 3.45, 35.25], [3.78, 0.99, 34.3], [4.57, 3.46, 33.48], [6.3, 1.81, 33.48], [2.05, 2.64, 32.6], [4.61, 1.83, 31.78], [6.27, 3.46, 31.73], [3.77, 4.26, 30.82], [4.65, 0.15, 30.13], [2.89, 1.8, 30.09], [5.33, 2.45, 28.9], [4.54, 5.13, 28.29], [2.97, 3.42, 28.41], [2.99, 1.74, 26.45], [4.83, 3.54, 26.56], [6.3, 1.49, 26.41]], "relaxed_positions_A": [[4.4, 2.14, 7.03], [1.41, 1.27, 7.47], [6.15, 4.51, 7.56], [6.16, 2.23, 7.92], [6.01, 0.11, 7.95], [4.51, 5.89, 8.19], [1.16, 5.18, 8.47], [3.12, 4.3, 8.17], [3.01, 2.24, 8.46], [3.23, 0.07, 8.99], [1.01, 3.2, 9.17], [4.98, 2.36, 9.52], [4.26, 6.18, 10.16], [1.47, 5.46, 10.55], [2.77, 2.03, 10.75], [6.24, 6.39, 11.09], [6.05, 4.34, 11.24], [1.25, 3.4, 11.33], [4.73, 2.78, 11.52], [6.7, 1.85, 11.64], [2.96, 6.4, 11.79], [3.22, 4.19, 12.11], [4.5, 0.75, 12.29], [4.93, 6.53, 12.67], [1.03, 3.82, 13.35], [4.98, 3.03, 13.73], [2.74, 6.17, 13.92], [2.99, 3.96, 14.25], [2.79, 1.92, 14.41], [4.75, 1.02, 14.52], [1.48, 0.35, 14.67], [-0.09, 6.01, 14.78], [6.49, 3.98, 14.94], [-0.03, 1.76, 15.27], [4.5, 4.9, 15.46], [1.68, 4.11, 15.84], [4.55, 1.4, 16.52], [1.73, 0.62, 16.9], [6.26, 3.75, 17.09], [6.51, 1.54, 17.42], [2.79, 6.07, 17.57], [4.75, 5.17, 17.68], [1.48, 4.5, 17.84], [3.44, 3.6, 17.95], [3.24, 1.56, 18.1], [-0.03, 5.91, 18.44], [1.25, 2.48, 18.63], [5.2, 1.7, 19.0], [4.55, 5.55, 19.69], [1.71, 4.76, 20.04], [3.01, 1.34, 20.26], [6.51, 5.69, 20.58], [6.29, 3.65, 20.76], [1.48, 2.75, 20.82], [4.98, 2.08, 21.0], [0.17, 1.18, 21.1], [3.21, 5.72, 21.26], [3.45, 3.52, 21.58], [4.76, 0.05, 21.85], [5.18, 5.86, 22.18], [1.28, 3.12, 22.82], [5.1, 2.3, 23.16], [2.97, 5.53, 23.41], [3.17, 3.31, 23.71], [3.1, 1.29, 24.37], [5.1, 0.34, 24.04], [5.0, 6.22, 24.15], [0.16, 5.31, 24.43], [6.62, 3.22, 24.34], [0.23, 1.12, 24.51], [4.73, 4.24, 24.73], [1.83, 3.41, 25.44], [0.88, 8.71, 7.03], [4.66, 7.84, 7.47], [2.62, 11.07, 7.56], [2.64, 8.8, 7.92], [2.48, 6.68, 7.95], [0.99, 12.46, 8.19], [4.41, 11.75, 8.47], [6.37, 10.86, 8.17], [6.26, 8.8, 8.46], [6.48, 6.64, 8.99], [4.26, 9.76, 9.17], [1.45, 8.93, 9.52], [0.74, 12.74, 10.16], [4.72, 12.02, 10.55], [6.02, 8.6, 10.75], [2.72, 12.96, 11.09], [2.53, 10.91, 11.24], [4.5, 9.97, 11.33], [1.21, 9.34, 11.52], [3.17, 8.42, 11.64], [6.21, 12.96, 11.79], [6.47, 10.76, 12.11], [0.97, 7.32, 12.29], [1.4, 13.1, 12.67], [4.28, 10.39, 13.35], [1.46, 9.6, 13.73], [5.99, 12.74, 13.92], [6.24, 10.52, 14.25], [6.04, 8.49, 14.41], [1.23, 7.58, 14.52], [4.73, 6.92, 14.67], [3.16, 12.58, 14.78], [2.96, 10.54, 14.94], [3.22, 8.33, 15.27], [0.97, 11.47, 15.46], [4.93, 10.68, 15.84], [1.03, 7.97, 16.52], [4.98, 7.18, 16.9], [2.74, 10.32, 17.09], [2.99, 8.1, 17.42], [6.04, 12.64, 17.57], [1.23, 11.73, 17.68], [4.73, 11.07, 17.84], [-0.09, 10.16, 17.95], [6.49, 8.13, 18.1], [3.22, 12.48, 18.44], [4.5, 9.05, 18.63], [1.68, 8.26, 19.0], [1.03, 12.12, 19.69], [4.99, 11.34, 20.08], [6.25, 7.9, 20.25], [2.99, 12.24, 20.6], [2.8, 10.21, 20.77], [4.76, 9.32, 20.84], [1.5, 8.61, 21.01], [3.46, 7.75, 21.1], [-0.26, 12.28, 21.3], [0.01, 10.04, 21.57], [1.24, 6.61, 21.76], [1.71, 12.45, 22.2], [4.59, 9.7, 22.87], [1.8, 8.83, 23.25], [6.27, 11.98, 23.43], [-0.16, 9.78, 23.68], [6.36, 7.75, 23.92], [1.54, 6.86, 24.21], [1.43, 12.77, 24.28], [3.51, 11.93, 24.47], [3.31, 9.85, 24.44], [3.58, 7.71, 24.9], [1.32, 10.7, 24.86], [5.56, 9.99, 25.43], [0.2, 7.63, 37.88], [1.13, 3.59, 37.04], [6.19, 5.13, 37.04], [1.93, 6.0, 36.11], [1.02, 8.47, 35.36], [6.15, 6.81, 35.36], [0.27, 4.36, 34.4], [1.06, 6.83, 33.59], [2.79, 5.18, 33.59], [5.31, 6.0, 32.71], [1.11, 5.18, 31.82], [2.76, 6.83, 31.83], [0.21, 7.63, 30.93], [1.14, 3.55, 30.08], [6.2, 5.17, 30.05], [1.98, 6.01, 29.14], [1.01, 8.47, 28.37], [6.11, 6.83, 28.34], [0.56, 4.17, 27.15], [1.07, 6.8, 26.75], [2.83, 5.17, 26.7], [0.34, 1.07, 37.88], [0.99, 10.16, 37.04], [6.06, 11.7, 37.04], [1.79, 12.56, 36.11], [1.16, 1.9, 35.36], [6.29, 0.25, 35.36], [0.13, 10.92, 34.4], [1.2, 0.26, 33.59], [2.66, 11.74, 33.59], [5.18, 12.57, 32.71], [0.97, 11.74, 31.85], [2.88, 0.27, 31.85], [0.33, 1.09, 30.92], [1.01, 10.11, 30.11], [6.07, 11.74, 30.16], [1.87, 12.62, 29.01], [1.09, 1.91, 28.4], [6.24, 0.2, 28.45], [0.42, 10.76, 26.78], [0.82, 13.25, 26.82], [2.88, 11.95, 26.65], [3.52, 10.92, 37.88], [4.44, 6.87, 37.04], [2.74, 8.41, 37.04], [5.25, 9.28, 36.11], [4.34, 11.75, 35.36], [2.7, 10.1, 35.36], [3.59, 7.64, 34.4], [4.38, 10.11, 33.59], [6.11, 8.46, 33.59], [1.86, 9.28, 32.71], [4.42, 8.48, 31.83], [6.09, 10.09, 31.85], [3.5, 10.92, 30.92], [4.46, 6.81, 30.12], [2.73, 8.47, 30.06], [5.3, 9.27, 29.12], [4.37, 11.72, 28.51], [2.66, 10.13, 28.35], [3.5, 7.65, 27.02], [4.38, 10.11, 26.85], [6.15, 8.43, 26.61], [3.66, 4.35, 37.88], [4.58, 0.31, 37.04], [2.87, 1.85, 37.04], [5.39, 2.71, 36.11], [4.47, 5.18, 35.36], [2.83, 3.53, 35.36], [3.72, 1.08, 34.4], [4.52, 3.55, 33.59], [6.25, 1.89, 33.59], [2.0, 2.72, 32.71], [4.54, 1.9, 31.85], [6.22, 3.54, 31.82], [3.71, 4.33, 30.92], [4.6, 0.24, 30.2], [2.83, 1.89, 30.13], [5.28, 2.57, 28.92], [4.51, 5.19, 28.4], [2.88, 3.54, 28.44], [2.94, 1.81, 26.47], [4.73, 3.69, 26.6], [6.1, 1.64, 26.52]], "largest_force_eV_per_A": 0.047}, "notes_on_the_results": {"warnings": ["The joined cell has rearranged, moving an atom of Sc in ScNi₂ by 1.4 Å, and another search could end elsewhere."]}, "run_times": ["structure search with the learned potential PET-MAD and D3 (228 atoms): 571 s on 16 vCPUs (AMD EPYC).", "r²SCAN+rVV10 potentials and edges of a bulk crystal in our DFT code (12 atoms): 6 s on 16 vCPUs (AMD EPYC).", "HSE06 band edges of a bulk crystal in our DFT code (12 atoms): 7 s on 16 vCPUs (AMD EPYC).", "r²SCAN+rVV10 relaxation of a slab in our DFT code, 9 runs (84 to 228 atoms): 136 to 4,190 s each on 16 vCPUs (Intel Xeon).", "r²SCAN+rVV10 single point of a slab in our DFT code, 3 runs (228 atoms): 429 to 725 s each on 60 vCPUs (AMD EPYC, Intel Xeon).", "r²SCAN+rVV10 single point of a slab in our DFT code, 4 runs (84 to 144 atoms): 227 to 551 s each on 16 vCPUs (Intel Xeon)."]}